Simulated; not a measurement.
{"formula": "K2AgS8O26", "space_group": "P-1", "property": "orbital make-up of the electronic states", "method": {"name": "r²SCAN, with Löwdin's projections of the states", "program": "our DFT code", "known_error": "In our tests on 61 crystals, our DFT code and VASP agreed within 0.05 eV on a centre and 1 point on a share nine times in ten, but another choice of orbitals often changes a share by 10 to 60% of itself, and typically moves a centre by 0.1 eV, or by 0.3 for an early metal's d and 0.7 for a metal's p."}, "notes": ["Our DFT code projects the states on free atoms' orbitals, made orthogonal by Löwdin's method, and our own script averages over energy, so counts and shares are approximate.", "A shell's centre is the mean energy of the middle 80% of its filled states, over all its element's atoms, and its marks are the means around their 10% and 90% points. Its count includes its share of the bonds, so a formally empty shell has one too.", "Energies are from the valence-band top, and states are counted down to −12 eV, or −17 for K 3p. A shell may have gaps between its marks, so its centre is a mean and needn't be a level. Weight in a distant band can pull a mark far out, and the centre too.", "The shares of the highest filled and the lowest empty state are means over any states that are degenerate with them. Those within 0.3 eV can differ, since a flatter band nearby can outweigh that state.", "The rest of the states lies in shells that aren't named, such as most elements' outer s, or in no orbital, as between the atoms. Most metals' empty p shells aren't projected on, so their neighbours' counts and shares take in part of that weight.", "The remaining notes are on the crystal's structure and ground state.", "r²SCAN can choose the wrong magnetic order, or give one to a crystal that really has none."], "caution": "Some of these results are doubtful; see the notes after them.", "values": {"filled_shells": {"K 3p": {"electrons_per_atom": 6.0, "centre_eV": -10.86, "lower_mark_eV": -10.9, "upper_mark_eV": -10.7}, "Ag 4d": {"electrons_per_atom": 9.4, "centre_eV": -2.71, "lower_mark_eV": -4.9, "upper_mark_eV": -1.3}, "S 3p": {"electrons_per_atom": 1.3, "centre_eV": -6.73, "lower_mark_eV": -10.9, "upper_mark_eV": -3.5}, "O 2p": {"electrons_per_atom": 4.7, "centre_eV": -3.53, "lower_mark_eV": -7.4, "upper_mark_eV": -1.3}}, "shares_within_0.3_eV_of_the_valence_band_top_percent": {"O 2p": 70, "Ag 4d": 27, "the rest": 3}, "shares_within_0.3_eV_of_the_conduction_band_bottom_percent": {"O 2p": 50, "Ag 4d": 45, "S 3p": 1, "the rest": 4}, "shares_of_the_highest_filled_state_percent": {"O 2p": 70, "Ag 4d": 27, "the rest": 3}, "shares_of_the_lowest_empty_state_percent": {"O 2p": 49, "Ag 4d": 45, "S 3p": 1, "the rest": 5}, "other_spins_edge_below_the_valence_band_top_eV": 0.64, "other_spins_edge_above_the_conduction_band_bottom_eV": 4.15, "top_and_bottom_have_opposite_spins": true}, "structure": {"cell": {"a": 7.345, "b": 8.853, "c": 9.082, "alpha": 78.74, "beta": 89.98, "gamma": 72.09}, "sites": [["K", "2i", 0.3744, 0.7275, 0.6482], ["Ag", "1a", 0, 0, 0], ["S", "2i", 0.1218, 0.6794, 0.2875], ["S", "2i", 0.1718, 0.1816, 0.2063], ["S", "2i", 0.2918, 0.212, 0.691], ["S", "2i", 0.3851, 0.3017, 0.9668], ["O", "2i", 0.0252, 0.7455, 0.7713], ["O", "2i", 0.0999, 0.3535, 0.6717], ["O", "2i", 0.0885, 0.7527, 0.1263], ["O", "2i", 0.1401, 0.7827, 0.3853], ["O", "2i", 0.2027, 0.3308, 0.0586], ["O", "2i", 0.2128, 0.0393, 0.1357], ["O", "2i", 0.2426, 0.515, 0.317], ["O", "2i", 0.2644, 0.0648, 0.6733], ["O", "2i", 0.3148, 0.1627, 0.3203], ["O", "2i", 0.3716, 0.4502, 0.8676], ["O", "2i", 0.35, 0.1744, 0.8712], ["O", "2i", 0.4289, 0.2747, 0.6134], ["O", "2i", 0.4474, 0.7884, 0.9387]], "relaxed_in": "r²SCAN", "starting_structure": "a guess, made by putting other elements into another crystal's structure, and relaxing or resizing it with learned potentials"}, "ground_state": {"method": "r²SCAN", "program": "our DFT code", "energy_above_hull_meV_per_atom": 0, "magnetic_order": "ferromagnetic", "kind_of_order_is_decided_in_this_method": false}, "notes_on_the_results": {"notes": ["What a shell has below the lowest energy that is counted, as in the 2s bands of N, O and F, is left out, so its count can be short. That limit may run through a band here, so the marks and centres of S 3p may depend on it.", "The highest energy at which K 3p holds most of the states is −10.74 eV, and the next band begins 0.10 eV above that.", "The remaining notes are on the crystal's structure and ground state.", "The crystal's relaxation moved far from the starting structure.", "The magnetic order is undecided, since the lowest states are too close to rank with confidence. The spins lie 7.3 Å or more apart and hardly couple, so they would be paramagnetic at all but the lowest temperatures.", "Without a U, the gap in r²SCAN of a compound with moments on an open d shell can be several times too narrow."]}, "run_times": {"this_property": ["Our DFT code, r²SCAN single point with density of states (37 atoms, 80 k-points, 392-point k-mesh for the density of states, spin-polarised): 9.2 min on 16 vCPUs (Intel Xeon)."]}}